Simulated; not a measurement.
{"property": "the binding of an adsorbed atom to a step, and its effect on the step's energy", "crystal": "fcc Ir", "terrace": "(111)", "step": "the B step (close-packed, with a triangular microfacet)", "guest": "O", "series": ["Adsorbed atoms at the B step (close-packed, with a triangular microfacet) on Ir(111), by the guest", "O adsorbed at steps, by the surface and its step"], "method": "Plane-wave PAW DFT in VASP 6.6.1, in r²SCAN+rVV10, PBEsol and RPBE, with the datasets O and Ir (made for PBE), a cutoff of 400 eV and 0.3 eV of first-order Methfessel–Paxton smearing, from which the energies are extrapolated to none. In rVV10, b is 11.95. PBEsol relaxed the atoms, keeping their symmetry, until no force passed 0.020 eV/Å, with rough real-space projectors and 8 k-points in the whole zone. Each method's energy is a single point on that structure, stretched to the method's own bulk lattice, on 18 k-points in PBEsol and as dense a mesh in the others. The runs have no spin. There is no spin–orbit, zero-point or thermal term. No reconstruction was tried, though some real faces and edges have one. The slab is a (332) vicinal face of 81 atoms, about 5 layers thick with its lowest 39 atoms held, whose terraces are 12.5 Å wide. It has one guest in each 8.1 Å along the steps. All sites share that cell and k-mesh, and the single points have a dipole correction.", "definitions": "The guest was relaxed from 4 hollow, bridge and top sites in the terrace's middle, and from 7 at the step: the hollows beside its edge or its foot, which is the lower terrace's first bare row, and the edge's bridges and tops. Of those starts, 4 were stopped after at most 15 steps, while still moving and over 0.5 eV above the lowest at the same place. Starts that ended alike are listed once, and one that slid to a repeat of a terrace's site nearer to a step is left out, though it can lie lower. Up to three sites at each place, within 0.15 eV of its lowest, then had each method's single point. No vibrations were calculated, so some sites may be saddles. Sites under the surface, at kinks or in place of a host's atom weren't tried, and may lie lower. The binding is the lowest energy in the terrace's middle less the lowest at the step, so a positive one means that the guest gathers at steps. The ratio of occupancies is the Boltzmann factor of that alone, for dilute guests in equilibrium. The change in the step's energy is for moving one guest from the terraces to each 8.1 Å of step. Distances are PBEsol's, with the edge and the terrace's plane taken at the unrelaxed sites, and neighbours' coordinates are along the step, across it towards the lower terrace, and up from the terrace. A change in the work function is from the clean slab's, is converged only to about 0.04 eV, and is left out where a run's density hadn't settled enough for that.", "known_errors": "This method missed our check against 30 observations of whether a guest gathers at steps, which asked it to beat always guessing steps. The sign of r²SCAN+rVV10's binding was right in 27 of the 29 that it was run on, and PBEsol's and RPBE's in 28 of 30, exactly as many as by that guess. Every wrong sign was that of a binding within about 0.06 eV of zero, and r²SCAN+rVV10's for Fe in Pt compared unlike magnetic states. The test is weak: only two of the observed guests stay on terraces, several were seen as rows and not as single atoms, and it doesn't test the binding's size. Those counts are for our usual k-mesh. On a denser one, r²SCAN+rVV10's binding of S on Cu(100) goes from just under zero to 0.02 eV, which makes that sign wrong too. The cell's size is the largest numerical error that we found. In PBEsol tests of guests on Cu, Mo and Ru, terraces about 1.5 times as wide moved the binding by 0.01 to 0.12 eV, which is 5 to 40% of those over 0.1 eV. From five to seven layers, that of Cu in Mo ranged from 0.30 to 0.35 eV. From five to eight, that of In in Cu fell from 0.13 to 0.09 eV, though on a denser k-mesh only from 0.11 to 0.10. Denser meshes moved four guests' bindings by at most 0.02 eV (17%), but that of S on a thinner slab of Cu(100) from 0.03 to 0.06 eV. For 40 guests on Cu and Ag that we chose for their sensitivity to the mesh, one 1.4 times as dense each way as our usual one moved the bindings by a median of 0.03 eV and by at most 0.05 eV, and those over 0.1 eV by 4 to 30%. On Al, a mesh 1.7 times as dense each way as our usual one moved them by up to 0.05 eV, which took that of Ag from 0.25 to 0.20 eV (20%). Relaxing in each method moved those of In and O on Cu, which have no spin, by under 0.01 eV (5%). In r²SCAN+rVV10 it lowered that of Mo in Cu, whose moment differs between methods, by 0.03 eV (19%). Randomly moved starts found no lower site in four cases.", "binding_to_the_step_eV": {"r²SCAN+rVV10": 0.65, "PBEsol": 0.67, "RPBE": 0.71}, "agreement": "The methods agree on its sign, and their range is 9% of their mean.", "lowest_at_the_step": {"r²SCAN+rVV10": "site 3", "PBEsol": "site 3", "RPBE": "site 3"}, "check_of_the_k_mesh": "On the relaxations' mesh, which is about 1.5 times as coarse each way, PBEsol's binding changes by -10 meV (1%), and its energies relative to the terrace by up to 10 meV. The values' own mesh usually errs by much less.", "log10_of_the_ratio_of_the_best_step_site's_occupancy_to_the_best_terrace_site's": {"25 °C": {"r²SCAN+rVV10": 11.0, "PBEsol": 11.4, "RPBE": 12.1}, "200 °C": {"r²SCAN+rVV10": 6.9, "PBEsol": 7.2, "RPBE": 7.6}, "400 °C": {"r²SCAN+rVV10": 4.9, "PBEsol": 5.0, "RPBE": 5.3}}, "change_in_the_step's_energy_at_this_coverage_meV_per_ang": {"r²SCAN+rVV10": -80, "PBEsol": -83, "RPBE": -86}, "clean_step_energy_from_thicker_slabs_meV_per_ang": {"r²SCAN+rVV10": 237, "PBEsol": 239, "RPBE": 188}, "sites": [{"site": 1, "place": "on the terrace, in an fcc hollow", "nearest_atoms": "3 Ir of the terrace at 2.05 Å", "above_the_terrace's_plane_ang": 1.28, "energy_relative_to_the_lowest_on_the_terrace_eV": {"r²SCAN+rVV10": 0.0, "PBEsol": 0.0, "RPBE": 0.0}, "change_in_the_work_function_eV": {"PBEsol": 0.06}, "neighbours_from_the_guest_ang": ["Ir 1.38 0.78 -1.30", "Ir -1.38 0.78 -1.30", "Ir 0.00 -1.60 -1.29"]}, {"site": 2, "place": "on the terrace, in an hcp hollow", "nearest_atoms": "3 Ir of the terrace at 2.04 Å", "above_the_terrace's_plane_ang": 1.25, "energy_above_this_place's_lowest_in_the_relaxations_eV": {"PBEsol": 0.16}}, {"site": 3, "place": "at the step", "nearest_atoms": "2 Ir of the edge at 1.91 Å", "beyond_the_edge_ang": 0.55, "above_the_edge_ang": 1.06, "energy_relative_to_the_lowest_on_the_terrace_eV": {"r²SCAN+rVV10": -0.65, "PBEsol": -0.67, "RPBE": -0.71}, "change_in_the_work_function_eV": {"PBEsol": 0.2}, "neighbours_from_the_guest_ang": ["Ir -1.41 -0.66 -1.10", "Ir 1.41 -0.66 -1.10", "Ir 0.00 -3.00 -1.14", "Ir 0.00 0.27 -3.28"]}, {"site": 4, "place": "at the step, in an fcc hollow", "nearest_atoms": "2 Ir of the edge at 2.04 Å and 1 Ir of the terrace at 2.08 Å", "beyond_the_edge_ang": -0.77, "above_the_edge_ang": 1.27, "energy_above_this_place's_lowest_in_the_relaxations_eV": {"PBEsol": 0.34}}, {"site": 5, "place": "at the step, in an hcp hollow", "nearest_atoms": "2 Ir of the terrace at 2.05 Å and 1 Ir of the edge at 2.07 Å", "beyond_the_edge_ang": -1.65, "above_the_edge_ang": 1.3, "energy_above_this_place's_lowest_in_the_relaxations_eV": {"PBEsol": 0.77}}, {"site": 6, "place": "at the step, in an fcc hollow", "nearest_atoms": "2 Ir of the terrace at 2.04 Å and 1 Ir of the foot at 2.08 Å", "beyond_the_edge_ang": 2.5, "above_the_edge_ang": -0.89, "energy_above_this_place's_lowest_in_the_relaxations_eV": {"PBEsol": 1.2}}], "clean_slab_in_PBEsol": {"work_function_eV": 5.41, "atom_of_the_terrace": {"neighbours_within_3.3_ang": 9, "filled_d_states'_centre_relative_to_the_Fermi_level_eV": -3.15}, "atom_of_the_foot": {"neighbours_within_3.3_ang": 11, "filled_d_states'_centre_relative_to_the_Fermi_level_eV": -3.54}, "atom_of_the_edge": {"neighbours_within_3.3_ang": 7, "filled_d_states'_centre_relative_to_the_Fermi_level_eV": -2.91}}, "bulk_lattices_ang": {"r²SCAN+rVV10": {"a": 3.848}, "PBEsol": {"a": 3.835}, "RPBE": {"a": 3.888}}, "run_times": ["r²SCAN+rVV10 fit of a bulk lattice, in VASP (1 atoms): 113 s on 16 vCPUs (AMD EPYC).", "PBEsol fit of a bulk lattice, in VASP (1 atoms): 34 s on 16 vCPUs (AMD EPYC).", "RPBE fit of a bulk lattice, in VASP (1 atoms): 33 s on 16 vCPUs (AMD EPYC).", "PBEsol relaxation of a slab, in VASP (27 atoms): 611 s on 16 vCPUs (AMD EPYC).", "PBEsol relaxation of a slab, in VASP, 7 runs (82 atoms): 740 to 1,313 s each on 32 vCPUs (AMD EPYC, Intel Xeon).", "PBEsol relaxation of a slab, in VASP, which ended unfinished, 5 runs (82 atoms): 1,437 to 2,357 s each on 32 vCPUs (AMD EPYC, Intel Xeon).", "PBEsol single point of a slab, in VASP, 4 runs (81 to 82 atoms): 1,035 to 1,291 s each on 32 vCPUs (AMD EPYC).", "r²SCAN+rVV10 single point of a slab, in VASP, 2 runs (82 atoms): 1,747 to 2,040 s each on 32 vCPUs (AMD EPYC).", "RPBE single point of a slab, in VASP, 2 runs (82 atoms): 904 to 1,623 s each on 32 vCPUs (AMD EPYC)."]}